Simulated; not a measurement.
{"series": "Adsorption of the fluorocarbons on bare α-Al₂O₃(0001)", "what_changes": "the carbon frame", "about": "These values are gathered from the members' own records, and the series may have further members that aren't given here. A pair of members is compared in the methods that have both. The methods disagree on it if two put it in opposite orders, each by more than any stated margin, and it's otherwise too close to tell if one is within that margin. Signs are counted likewise. A percentage is null where the mean size is within the margin. Agreement between methods doesn't show that they're right.", "quantities": [{"quantity": "adsorption energy, in eV", "methods_and_checks": ["Plane-wave PAW DFT, with one adsorbate in a periodic slab's cell. A learned potential proposed the poses, r²SCAN+rVV10 relaxed the best, and the other functionals took its lowest structure, which they relaxed again on metals and left as it was elsewhere, so another form may be lower in them. Each value is for the lowest structure found in which the adsorbate stays whole, counted from the clean slab and the free adsorbate, and is negative for binding. A member that reacted in every start, or in effect in its lowest structure, is missing. Reactions weren't searched for and no barrier was calculated, so a member with no remark on a lower product may be only metastable too. Members can also differ in their cell, as each one's coverage shows, and unlike surfaces in their slab's thickness and in how fully they're ended."], "members": [{"member": "CF4", "note": "0.7 per nm²; F bonded to the surface's Al at 2.05 Å; its class is unchecked against measurements", "r²SCAN+rVV10": -0.45, "rev-vdW-DF2": -0.31, "RPBE-D3": -0.21, "HSE06-D3": -0.34, "ωB97M-V": -0.42}, {"member": "C4F6", "note": "0.7 per nm²; C bonded to the surface's O at 1.41 Å; its class is unchecked against measurements", "r²SCAN+rVV10": -1.46, "rev-vdW-DF2": -1.07, "RPBE-D3": -0.77, "HSE06-D3": -1.26, "ωB97M-V": -1.47}, {"member": "C4F8", "note": "0.7 per nm²; F bonded to the surface's Al at 2.06 Å; its class is unchecked against measurements", "r²SCAN+rVV10": -0.68, "rev-vdW-DF2": -0.47, "RPBE-D3": -0.35, "HSE06-D3": -0.55, "ωB97M-V": -0.67}], "agreement": {"margin": 0.05, "all methods": {"on_each_member's_sign": {"agree": 3, "disagree": 0}, "on_each_pair's_order": {"agree": 3, "disagree": 0}}, "rev-vdW-DF2 against r²SCAN+rVV10": {"on_each_member's_sign": {"agree": 3, "disagree": 0}, "on_each_pair's_order": {"agree": 3, "disagree": 0}, "mean_difference": 0.247, "mean_absolute_difference_as_percent_of_the_mean_size": 28.6, "mean_absolute_difference_in_changes_between_members_as_percent_of_their_mean_size": 24.8}, "RPBE-D3 against r²SCAN+rVV10": {"on_each_member's_sign": {"agree": 3, "disagree": 0}, "on_each_pair's_order": {"agree": 3, "disagree": 0}, "mean_difference": 0.42, "mean_absolute_difference_as_percent_of_the_mean_size": 48.6, "mean_absolute_difference_in_changes_between_members_as_percent_of_their_mean_size": 44.6}, "HSE06-D3 against r²SCAN+rVV10": {"on_each_member's_sign": {"agree": 3, "disagree": 0}, "on_each_pair's_order": {"agree": 3, "disagree": 0}, "mean_difference": 0.147, "mean_absolute_difference_as_percent_of_the_mean_size": 17.0, "mean_absolute_difference_in_changes_between_members_as_percent_of_their_mean_size": 8.9}, "ωB97M-V against r²SCAN+rVV10": {"on_each_member's_sign": {"agree": 3, "disagree": 0}, "on_each_pair's_order": {"agree": 3, "disagree": 0}, "mean_difference": 0.01, "mean_absolute_difference_as_percent_of_the_mean_size": 1.9, "mean_absolute_difference_in_changes_between_members_as_percent_of_their_mean_size": 4.0}}}]}